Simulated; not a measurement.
{"series": "Adsorption of the hydrides of group 16 on Ru(0001), with a full layer of H in fcc hollows, beyond DFT", "what_changes": "the element", "about": "These values are gathered from the members' own records, and the series may have further members that aren't given here. A pair of members is compared in the methods that have both. The methods disagree on it if two put it in opposite orders, each by more than any stated margin, and it's otherwise too close to tell if one is within that margin. Signs are counted likewise. A percentage is null where the mean size is within the margin. Agreement between methods doesn't show that they're right.", "quantities": [{"quantity": "adsorption energy, in eV", "methods_and_checks": ["Plane-wave PAW DFT, with one adsorbate in a periodic slab's cell. A learned potential proposed the poses, r²SCAN+rVV10 relaxed the best, and the other functionals took its lowest structure, which they relaxed again on metals and left as it was elsewhere, so another form may be lower in them. Each value is for the lowest structure found in which the adsorbate stays whole, counted from the clean slab and the free adsorbate, and is negative for binding. A member that reacted in every start, or in effect in its lowest structure, is missing. Reactions weren't searched for and no barrier was calculated, so a member with no remark on a lower product may be only metastable too. Members can also differ in their cell, as each one's coverage shows, and unlike surfaces in their slab's thickness and in how fully they're ended. The methods beyond DFT are single points on r²SCAN+rVV10's structures. The RPA takes the whole slab and PBEsol's orbitals, and rSE adds renormalised single excitations. A CCSD(T)-corrected value is RPA+rSE's on the slab, or failing that r²SCAN+rVV10's, plus CCSD(T)'s difference from it on a capped cluster."], "members": [{"member": "H2O", "note": "1.0 per nm²; no bond to the surface; in r²SCAN+rVV10 its class is unchecked against measurements; in RPA its class is unchecked against measurements", "RPA": -0.05, "r²SCAN+rVV10": -0.18, "rev-vdW-DF2": -0.13, "vdW-DF2": -0.13}, {"member": "H2S", "note": "1.0 per nm²; no bond to the surface; in r²SCAN+rVV10 its class is unchecked against measurements; in RPA its class is unchecked against measurements", "RPA": -0.11, "r²SCAN+rVV10": -0.21, "rev-vdW-DF2": -0.18, "vdW-DF2": -0.17}], "agreement": {"margin": 0.05, "all methods": {"on_each_member's_sign": {"agree": 1, "disagree": 0, "too_close_to_tell": 1}, "on_each_pair's_order": {"agree": 0, "disagree": 0, "too_close_to_tell": 1}}, "r²SCAN+rVV10 against RPA": {"on_each_member's_sign": {"agree": 1, "disagree": 0, "too_close_to_tell": 1}, "on_each_pair's_order": {"agree": 0, "disagree": 0, "too_close_to_tell": 1}, "mean_difference": -0.115, "mean_absolute_difference_as_percent_of_the_mean_size": 143.8, "mean_absolute_difference_in_changes_between_members_as_percent_of_their_mean_size": 50.0}, "rev-vdW-DF2 against RPA": {"on_each_member's_sign": {"agree": 1, "disagree": 0, "too_close_to_tell": 1}, "on_each_pair's_order": {"agree": 0, "disagree": 0, "too_close_to_tell": 1}, "mean_difference": -0.075, "mean_absolute_difference_as_percent_of_the_mean_size": 93.8, "mean_absolute_difference_in_changes_between_members_as_percent_of_their_mean_size": 16.7}, "vdW-DF2 against RPA": {"on_each_member's_sign": {"agree": 1, "disagree": 0, "too_close_to_tell": 1}, "on_each_pair's_order": {"agree": 0, "disagree": 0, "too_close_to_tell": 1}, "mean_difference": -0.07, "mean_absolute_difference_as_percent_of_the_mean_size": 87.5, "mean_absolute_difference_in_changes_between_members_as_percent_of_their_mean_size": 33.3}}}]}